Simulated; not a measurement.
{"formula": "FrK4Cl5", "space_group": "Immm", "property": "orbital make-up of the electronic states", "method": {"name": "r²SCAN+rVV10, with Löwdin's projections of the states", "program": "our DFT code", "known_error": "In our tests on 61 crystals, our DFT code and VASP agreed within 0.05 eV on a centre and 1 point on a share nine times in ten, but another choice of orbitals often changes a share by 10 to 60% of itself, and typically moves a centre by 0.1 eV, or by 0.3 for an early metal's d and 0.7 for a metal's p."}, "notes": ["Our DFT code projects the states on free atoms' orbitals, made orthogonal by Löwdin's method, and our own script averages over energy, so counts and shares are approximate.", "A shell's centre is the mean energy of the middle 80% of its filled states, over all its element's atoms, and its marks are the means around their 10% and 90% points. Its count includes its share of the bonds, so a formally empty shell has one too.", "Energies are from the valence-band top, and states are counted down to −17 eV. A shell may have gaps between its marks, so its centre is a mean and needn't be a level. Weight in a distant band can pull a mark far out, and the centre too.", "The shares of the highest filled and the lowest empty state are means over any states that are degenerate with them. Those within 0.3 eV can differ, since a flatter band nearby can outweigh that state.", "The values leave out spin–orbit coupling.", "The remaining notes are on the crystal's structure and ground state.", "Nearly all the compounds of Fr from which the hull is built are copies of like elements' compounds, so a missing competing phase is likelier than usual.", "The gap of a halide in r²SCAN+rVV10 is typically 25 to 35% too narrow, by our tests.", "With spin–orbit coupling a gap in r²SCAN+rVV10 is usually too narrow, so it needn't be nearer the real one than the gap without."], "caution": "Some of these results are doubtful; see the notes after them.", "structure": {"cell": {"a": 4.483, "b": 6.515, "c": 22.828}, "sites": [["Fr", "2a", 0, 0, 0], ["K", "4i", 0, 0, 0.207], ["K", "4i", 0, 0, 0.3971], ["Cl", "2d", 0.5, 0, 0.5], ["Cl", "4j", 0.5, 0, 0.1152], ["Cl", "4j", 0.5, 0, 0.3026]], "relaxed_in": "r²SCAN+rVV10", "starting_structure": "a guess, made by putting other elements into another crystal's structure, with its cell estimated from like compounds, by learned potentials and a fit to DFT's volumes"}, "values": {"filled_shells": {"K 3p": {"electrons_per_atom": 6.0, "centre_eV": -11.31, "lower_mark_eV": -11.5, "upper_mark_eV": -11.1}, "Cl 3p": {"electrons_per_atom": 5.8, "centre_eV": -0.72, "lower_mark_eV": -1.1, "upper_mark_eV": -0.4}}, "shares_within_0.3_eV_of_the_valence_band_top_percent": {"Cl 3p": 89, "the rest": 11}, "shares_within_0.3_eV_of_the_conduction_band_bottom_percent": {"Cl 3p": 2, "the rest": 98}, "shares_of_the_highest_filled_state_percent": {"Cl 3p": 86, "the rest": 14}, "shares_of_the_lowest_empty_state_percent": {"the rest": 100}}, "ground_state": {"method": "r²SCAN+rVV10", "program": "our DFT code", "energy_above_hull_meV_per_atom": 37, "magnetic_order": "none"}, "notes_on_the_results": {"notes": ["The highest energy at which K 3p holds most of the states is −11.02 eV, and the next band begins 5.65 eV above that.", "The rest of the states lies in shells that aren't named, such as most elements' outer s, or in no orbital, as between the atoms. At the conduction-band bottom it is so large that the named shells are a poor description. Most metals' empty p shells aren't projected on, so their neighbours' counts and shares take in part of that weight."]}, "run_times": {"this_property": ["Our DFT code, r²SCAN+rVV10 single point with density of states (10 atoms, 6×6×6 k-mesh, 13×13×13 k-mesh for the density of states): 73 s on 16 vCPUs (Intel Xeon)."]}}